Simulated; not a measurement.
{"subject": "Diffusion of B as an interstitial along the Σ3 (112)[1-10] symmetric tilt boundary of Al3Sc (L12)", "series": ["Interstitials diffusing along the Σ3 (112)[1-10] symmetric tilt boundary of Al3Sc (L12), in which the moving element changes", "Diffusion of B as an interstitial along grain boundaries of Al3Sc (L12), in which the boundary changes"], "method": "Plane-wave PAW r²SCAN, at a cutoff of 330 eV, with no spin–orbit coupling, zero-point energy, tunnelling or entropy. The periodic cell has 240 sites and one defect, 13.6 Å from its images. Its size is fixed, as are the atoms at its second boundary, 12.8 Å away. The perfect crystal's cell has 108 sites, and meshes that are about as dense. A learned potential proposed the defect's forms and the hops between them, some of several atoms at once, within about 4.5 Å of the boundary. An optimiser of ours then relaxed on r²SCAN's forces the forms that might be lowest, and the forms and saddles of the lowest routes, aiming at 0.03 eV/Å, on 2 k-points and with a Gaussian smearing of 0.25 eV. Those runs had no spin. Hops in which atoms pass from site to site in a ring round the cell, or that take an antisite about half its width from the rest of the defect, were left out. Each relaxed hop was traced from end to end, in steps that move no atom by more than about 1 Å, so a short one may have no points but its ends and its top. No frequencies were calculated. Each energy is a single point on 15 k-points, with a search for lower electronic states, extrapolated from a smearing of 0.15 eV. There the program solves a few k-points and interpolates to the rest, and the search's trials take a coarser mesh. The other methods are such single points on r²SCAN's deciding structures, on 15 k-points, scaled to their own volume of Al3Sc: PBEsol (300 eV, lengths × 0.9961) and RPBE (300 eV, lengths × 1.0128). Lengths, charges and moments are r²SCAN's. A route is a chain of hops that carries B on without end, at least partly along the named direction, and its migration barrier is its highest point over that defect's lowest form. Each migration barrier counts from the lowest state in its own cell, so where the boundary binds the mover it can have a higher one than the crystal and still carry more.", "known_errors": "In random cases without a gap, a second search, twice as hard and on another potential, changed the easiest direction's value by 0.03 eV on average (2% of the mean value), and by over 0.1 eV in 4 of 32, and the other direction's by 0.02 eV on average (1% of the mean value), and by over 0.1 eV in 3 of 32. In tests, mostly of metals' grain boundaries, a new search in a cell of about twice the area changed the easiest direction's value by 0.15 eV on average (8% of the mean value), and by over 0.1 eV in 7 of 12, and the other direction's by 0.13 eV on average (6% of the mean value), and by over 0.1 eV in 3 of 11. One ordered boundary or interface at 0 K isn't a real one, which is more disordered and has many routes.", "lab_check": "Too few measurements could be compared to pass or fail our migration barriers in conducting compounds. The mean error of r²SCAN was 1.56 eV for 3 loosely measured activation energies of guests in films of TiN (205% of their size, with all of ours too high). Such measurements disagree widely, and a film may have open gaps between its grains.", "clean_boundary": {"method": "r²SCAN", "crystal": "L12", "sigma": 3, "disorientation_deg": 60.0, "energy_J_m2": 0.94, "excess_volume_A": 0.29, "roomiest_hole_radius_A": 2.17, "roomiest_hole_radius_in_the_bulk_A": 2.04, "repeat_in_coincidence_cells": 2, "found_by": "A search of 9,263 trials on interatomic potentials, ranked by the learned PET-MAD, varied the grains' slide, the boundary's number of atoms and its repeat, at the crystal's composition. r²SCAN relaxed the lowest candidates, and this is the lowest of those that ended soundly, or the simplest that ties with it. Another form lies within 3% of its energy.", "parted_faces": "That work of separation is to the faces that its cut leaves. "}, "doubts": ["Some of these results are doubtful; see the notes after them."], "in_the_perfect_crystal": [{"defect": "B as an interstitial", "searched": {"PET-MAD": {"starts": 25, "forms": 2, "paths": 8}, "r²SCAN": {"forms": 2, "paths": 1}}, "forms": [{"form": "A", "B": {"neighbours_A": {"Al": [2.08, 2.08, 2.08, 2.08], "Sc": [2.21, 2.21]}, "next_atom_beyond_those_A": 3.59, "Voronoi_volume_A3": 9.5, "Bader_charge_e": -3.5}, "over_the_lowest_form_eV": {"r²SCAN": 0.0}}, {"form": "B", "B": {"neighbours_A": {"Al": [2.02, 2.25, 2.25, 2.25, 2.25]}, "next_atom_beyond_those_A": 2.95, "Voronoi_volume_A3": 11.6}, "atoms_between_sites": ["Al", "B"], "host_atoms_well_off_their_sites": 1, "over_the_lowest_form_eV": {"r²SCAN": 0.64}}], "main_hops": [{"hop": 1, "between_forms": ["A", "B"], "atoms_that_move_A": [["B", 2.32], ["Al", 0.92]], "B_at_the_top": {"neighbours_A": {"Al": [1.96, 1.96]}, "next_atom_beyond_those_A": 2.31, "Voronoi_volume_A3": 11.0, "Bader_charge_e": -2.91}, "top_over_its_two_ends_eV": {"r²SCAN": [1.74, 1.09]}, "top_over_the_lowest_form_eV": {"r²SCAN": 1.74}}], "lowest_route_in_any_direction": {"hops_in_a_repeat": 2, "repeat_A": 4.09, "highest_hop": 1, "migration_barrier_eV": {"r²SCAN": 1.74, "PBEsol": 1.64, "RPBE": 1.57}}}], "at_the_boundary": [{"defect": "B as an interstitial", "searched": {"PET-MAD": {"starts": 174, "forms": 47, "paths": 404}, "r²SCAN": {"forms": 10, "paths": 10, "further_tops_looked_at": 5}}, "forms": [{"form": "A", "B": {"height_A": 0.22, "neighbours_A": {"Al": [2.12, 2.12, 2.22, 2.29, 2.29, 2.31]}, "next_atom_beyond_those_A": 2.65, "Voronoi_volume_A3": 10.3}, "over_the_lowest_form_eV": {"r²SCAN": 0.0}}, {"form": "B", "B": {"height_A": 1.2, "neighbours_A": {"Al": [2.13, 2.13, 2.16, 2.16, 2.22], "Sc": [2.55]}, "next_atom_beyond_those_A": 3.55, "Voronoi_volume_A3": 11.4, "Bader_charge_e": -3.38}, "over_the_lowest_form_eV": {"r²SCAN": 0.11}}, {"form": "C", "B": {"height_A": 0.8, "neighbours_A": {"Al": [2.09, 2.11, 2.21, 2.24], "Sc": [2.44, 2.52]}, "next_atom_beyond_those_A": 3.05, "Voronoi_volume_A3": 11.8, "Bader_charge_e": -3.09}, "over_the_lowest_form_eV": {"r²SCAN": 0.27}}, {"form": "D", "B": {"height_A": 0.64, "neighbours_A": {"Al": [2.11, 2.11, 2.27, 2.27, 2.27, 2.27]}, "next_atom_beyond_those_A": 2.72, "Voronoi_volume_A3": 10.3, "Bader_charge_e": -3.82}, "over_the_lowest_form_eV": {"r²SCAN": 0.46}}, {"form": "E", "B": {"height_A": 0.95, "neighbours_A": {"Al": [2.09, 2.36, 2.48, 2.57], "Sc": [2.23, 2.42, 2.47]}, "next_atom_beyond_those_A": 3.23, "Voronoi_volume_A3": 12.1, "Bader_charge_e": -2.58}, "over_the_lowest_form_eV": {"r²SCAN": 0.51}}, {"form": "F", "B": {"height_A": 0.88, "neighbours_A": {"Al": [2.04, 2.05, 2.26], "Sc": [2.28, 2.31, 2.41]}, "next_atom_beyond_those_A": 3.23, "Voronoi_volume_A3": 11.4, "Bader_charge_e": -3.07}, "over_the_lowest_form_eV": {"r²SCAN": 0.59}}, {"form": "G", "B": {"height_A": 1.98, "neighbours_A": {"Al": [2.21, 2.22, 2.36, 2.36], "Sc": [2.28, 2.57]}, "next_atom_beyond_those_A": 3.0, "Voronoi_volume_A3": 12.6}, "over_the_lowest_form_eV": {"r²SCAN": 0.71}}, {"form": "H", "B": {"height_A": 0.69, "neighbours_A": {"Al": [2.17, 2.25, 2.35, 2.85], "Sc": [2.41, 2.56, 2.7, 2.82]}, "next_atom_beyond_those_A": 3.54, "Voronoi_volume_A3": 13.5}, "antisites": ["B on Al"], "atoms_between_sites": ["Al"], "host_atoms_well_off_their_sites": 1, "over_the_lowest_form_eV": {"r²SCAN": 1.09}}, {"form": "I", "B": {"height_A": 0.11, "neighbours_A": {"Al": [2.12, 2.21, 2.34], "Sc": [2.41, 2.59, 2.65]}, "next_atom_beyond_those_A": 2.79, "Voronoi_volume_A3": 13.3}, "antisites": ["B on Al"], "atoms_between_sites": ["Al"], "host_atoms_well_off_their_sites": 1, "over_the_lowest_form_eV": {"r²SCAN": 1.41}}], "main_hops": [{"hop": 1, "between_forms": ["E", "F"], "atoms_that_move_A": [["B", 0.98]], "B_at_the_top": {"height_A": 0.88, "neighbours_A": {"Al": [2.06, 2.16], "Sc": [2.32, 2.33, 2.35]}, "next_atom_beyond_those_A": 2.68, "Voronoi_volume_A3": 11.8, "Bader_charge_e": -2.73}, "top_over_its_two_ends_eV": {"r²SCAN": [0.14, 0.07]}, "top_over_the_lowest_form_eV": {"r²SCAN": 0.66}}, {"hop": 2, "between_forms": ["E", "C"], "atoms_that_move_A": [["B", 2.41]], "B_at_the_top": {"height_A": 0.96, "neighbours_A": {"Al": [2.11, 2.34, 2.48, 2.49], "Sc": [2.24, 2.43]}, "next_atom_beyond_those_A": 3.12, "Voronoi_volume_A3": 13.1, "Bader_charge_e": -2.45}, "top_over_its_two_ends_eV": {"r²SCAN": [0.27, 0.51]}, "top_over_the_lowest_form_eV": {"r²SCAN": 0.78}}, {"hop": 3, "between_forms": ["C", "C"], "atoms_that_move_A": [["B", 2.31]], "B_at_the_top": {"height_A": 0.66, "neighbours_A": {"Al": [2.12, 2.14, 2.29, 2.29, 2.36, 2.37]}, "next_atom_beyond_those_A": 3.31, "Voronoi_volume_A3": 12.1, "Bader_charge_e": -3.27}, "top_over_its_two_ends_eV": {"r²SCAN": [0.53, 0.53]}, "top_over_the_lowest_form_eV": {"r²SCAN": 0.8}}, {"hop": 4, "between_forms": ["F", "F"], "atoms_that_move_A": [["B", 3.2]], "B_at_the_top": {"height_A": 1.02, "neighbours_A": {"Al": [1.99, 2.22, 2.23, 2.23, 2.24], "Sc": [2.23]}, "next_atom_beyond_those_A": 3.27, "Voronoi_volume_A3": 10.6, "Bader_charge_e": -3.38}, "top_over_its_two_ends_eV": {"r²SCAN": [0.82, 0.82]}, "top_over_the_lowest_form_eV": {"r²SCAN": 1.4}}, {"hop": 5, "between_forms": ["I", "F"], "atoms_that_move_A": [["B", 1.77], ["Al", 1.41]], "B_at_the_top": {"height_A": 0.15, "neighbours_A": {"Al": [2.12, 2.17], "Sc": [2.3]}, "next_atom_beyond_those_A": 2.55, "Voronoi_volume_A3": 13.1}, "top_over_its_two_ends_eV": {"r²SCAN": [0.17, 1.0]}, "top_over_the_lowest_form_eV": {"r²SCAN": 1.58}}, {"hop": 6, "between_forms": ["G", "D"], "atoms_that_move_A": [["B", 2.96]], "B_at_the_top": {"height_A": 0.75, "neighbours_A": {"Al": [1.99, 2.09, 2.21], "Sc": [2.21]}, "next_atom_beyond_those_A": 2.55, "Voronoi_volume_A3": 12.3, "Bader_charge_e": -2.72}, "top_over_its_two_ends_eV": {"r²SCAN": [1.04, 1.29]}, "top_over_the_lowest_form_eV": {"r²SCAN": 1.75}}, {"hop": 7, "between_forms": ["F", "H"], "atoms_that_move_A": [["B", 2.02], ["Al", 1.52]], "B_at_the_top": {"height_A": 0.16, "neighbours_A": {"Al": [2.19, 2.46, 2.62], "Sc": [2.38, 2.4, 2.42]}, "next_atom_beyond_those_A": 3.03, "Voronoi_volume_A3": 14.1}, "top_over_its_two_ends_eV": {"r²SCAN": [1.32, 0.82]}, "top_over_the_lowest_form_eV": {"r²SCAN": 1.91}}, {"hop": 8, "between_forms": ["D", "I"], "atoms_that_move_A": [["B", 2.13], ["Al", 1.51]], "B_at_the_top": {"height_A": 0.27, "neighbours_A": {"Al": [2.04, 2.15, 2.22, 2.4, 2.57], "Sc": [2.5]}, "next_atom_beyond_those_A": 2.86, "Voronoi_volume_A3": 11.9}, "top_over_its_two_ends_eV": {"r²SCAN": [1.45, 0.51]}, "top_over_the_lowest_form_eV": {"r²SCAN": 1.92}}], "lowest_route_along_[1-10]": {"hops_in_a_repeat": 6, "repeat_A": {"[1-10]": 11.56, "[11-1]": 0.0}, "highest_hop": 4, "migration_barrier_eV": {"r²SCAN": 1.4, "PBEsol": 1.33, "RPBE": 1.23}}, "lowest_route_along_[11-1]": {"hops_in_a_repeat": 6, "repeat_A": {"[1-10]": 0.0, "[11-1]": 7.08}, "highest_hop": 8, "migration_barrier_eV": {"r²SCAN": 1.92, "PBEsol": 1.96, "RPBE": 1.77}}}], "result": {"in the perfect crystal": {"migration_barrier_eV": {"r²SCAN": 1.74, "PBEsol": 1.64, "RPBE": 1.57}}, "along [1-10]": {"migration_barrier_eV": {"r²SCAN": 1.4, "PBEsol": 1.33, "RPBE": 1.23}}, "along [11-1]": {"migration_barrier_eV": {"r²SCAN": 1.92, "PBEsol": 1.96, "RPBE": 1.77}}, "segregation_energy_eV_negative_if_bound": {"r²SCAN": -1.2, "PBEsol": -1.16, "RPBE": -1.0}, "easiest_top_over_the_lowest_state_in_the_perfect_crystal_eV": {"r²SCAN": 0.2, "PBEsol": 0.17, "RPBE": 0.23}, "easiest_direction_less_the_perfect_crystal_eV": {"r²SCAN": -0.33, "PBEsol": -0.31, "RPBE": -0.34}, "agreement": "The methods agree on the sign. In r²SCAN, PBEsol and RPBE the migration barrier is lower along the boundary. They span 0.03 eV, or 9% of the largest.", "with_the_segregation_energy_counted": {"about": "That difference plus the segregation energy is the change in the activation energy of the flux that this defect carries, while it's dilute and in equilibrium with the perfect crystal. A strongly bound one soon fills its sites, and then gains less. Another defect may carry more.", "easiest_direction_less_the_perfect_crystal_eV": {"r²SCAN": -1.54, "PBEsol": -1.47, "RPBE": -1.34}, "agreement": "The methods agree on the sign. In r²SCAN, PBEsol and RPBE that flux has a lower activation energy along the boundary. They span 0.20 eV, or 13% of the largest."}, "log10_rates": {"about": "The common logarithm of (kT/h) exp(−E/kT), per second, with that migration barrier as E. The prefactor is assumed, and entropies and correlation are left out, so it may be off by a few powers of ten. It's for a defect that is already there.", "at_100_C": {"easiest direction": {"r²SCAN": -6.0, "PBEsol": -5.1, "RPBE": -3.7, "spread": 2.3}, "perfect crystal": {"r²SCAN": -10.6, "PBEsol": -9.3, "RPBE": -8.3, "spread": 2.3}}, "at_400_C": {"easiest direction": {"r²SCAN": 2.7, "PBEsol": 3.2, "RPBE": 3.9, "spread": 1.2}, "perfect crystal": {"r²SCAN": 0.1, "PBEsol": 0.9, "RPBE": 1.4, "spread": 1.3}}}}, "structures": {"of": "B as an interstitial, at the boundary, relaxed in r²SCAN", "cell_A": [[11.5587, 7.0782, 0.0], [-11.5587, 7.0782, 0.0], [0.0, 0.0, 25.6101]], "boundary_at_z_A": 12.81, "symbols": "Sc Al Al Al Al Sc Sc Al Al Al Al Al Sc Sc Al Al Al Al Al Al Sc Al Al Al Al Sc Sc Al Al Al Al Al Sc Sc Al Al Al Al Al Al Al Al Sc Sc Al Al Al Al Al Al Sc Sc Al Al Al Al Sc Al Al Sc Al Al Al Al Al Al Sc Sc Al Al Al Al Sc Al Al Sc Al Al Al Al Sc Sc Al Al Al Al Al Al Sc Al Al Al Al Sc Sc Al Al Al Al Al Al Al Sc Sc Al Al Al Al Al Al Sc Sc Al Al Al Al Sc Al Al Sc Al Al Al Al Al Al Sc Sc Al Al Al Al Sc Al Al Sc Al Al Al Al Al Al Sc Sc Al Al Al Al Al Al Sc Sc Al Al Al Al Sc Al Al Sc Al Al Al Al Al Al Sc Sc Al Al Al Al Sc Al Al Sc Al Al Al Al Sc Sc Al Al Al Al Al Al Sc Al Al Al Al Sc Sc Al Al Al Al Al Al Al Sc Sc Al Al Al Al Al Al Sc Sc Al Al Al Al Sc Al Al Sc Al Al Al Al Al Al Sc Sc Al Al Al Al Sc Al Al Sc Al Al Al Al B", "lowest_form_A": [[0.0, 2.24, 0.12], [4.39, 4.61, 0.35], [7.17, 4.61, 0.35], [1.48, 4.7, 0.42], [10.07, 4.7, 0.42], [2.96, 2.21, 0.86], [8.6, 2.21, 0.86], [5.78, 2.12, 0.87], [1.39, 7.02, 1.83], [10.17, 7.02, 1.83], [7.18, 6.94, 1.86], [4.37, 6.94, 1.86], [2.88, 4.8, 23.65], [8.68, 4.8, 23.65], [5.78, 4.84, 23.7], [0.0, 4.73, 23.75], [10.0, 0.05, 24.72], [7.21, 0.09, 24.72], [4.35, 0.09, 24.72], [1.56, 0.05, 24.72], [0.0, 9.32, 0.12], [4.39, 11.69, 0.35], [7.17, 11.69, 0.35], [1.48, 11.78, 0.42], [10.07, 11.78, 0.42], [2.96, 9.29, 0.86], [8.6, 9.29, 0.86], [5.78, 9.2, 0.87], [1.39, 14.1, 1.83], [10.17, 14.1, 1.83], [7.18, 14.02, 1.86], [4.37, 14.02, 1.86], [2.88, 11.88, 23.65], [8.68, 11.88, 23.65], [5.78, 11.91, 23.7], [0.0, 11.81, 23.75], [10.0, 7.13, 24.72], [7.21, 7.17, 24.72], [4.35, 7.17, 24.72], [1.56, 7.13, 24.72], [8.66, 4.56, 2.74], [2.9, 4.57, 2.74], [5.78, 4.56, 2.78], [0.0, 4.61, 2.77], [1.42, 2.21, 3.41], [10.14, 2.21, 3.41], [7.22, 2.2, 3.47], [4.34, 2.19, 3.47], [0.0, 6.97, 4.34], [5.78, 6.95, 4.35], [8.68, 6.96, 4.35], [2.89, 6.96, 4.35], [1.45, 4.61, 5.21], [10.12, 4.61, 5.22], [7.23, 4.6, 5.22], [4.34, 4.6, 5.23], [0.0, 2.24, 5.97], [8.68, 2.24, 5.98], [2.88, 2.24, 5.99], [5.78, 2.22, 6.0], [4.33, 6.94, 6.86], [7.23, 6.93, 6.86], [10.12, 6.94, 6.87], [1.45, 6.95, 6.86], [0.01, 4.6, 7.73], [5.78, 4.57, 7.75], [2.9, 4.59, 7.76], [8.66, 4.58, 7.76], [7.23, 2.2, 8.47], [4.33, 2.2, 8.47], [10.12, 2.23, 8.48], [1.43, 2.22, 8.48], [5.79, 6.93, 9.34], [8.66, 6.92, 9.39], [2.91, 6.94, 9.38], [0.01, 6.96, 9.37], [1.5, 4.68, 10.35], [10.05, 4.64, 10.38], [7.22, 4.62, 10.5], [4.38, 4.64, 10.48], [8.66, 2.15, 10.88], [2.88, 2.26, 10.86], [5.77, 2.22, 10.9], [0.0, 2.32, 10.95], [1.57, 7.01, 11.91], [4.36, 6.97, 11.92], [7.21, 6.96, 11.92], [9.99, 7.0, 11.92], [0.04, 4.78, 12.91], [7.2, 2.42, 13.2], [4.42, 2.44, 13.17], [10.02, 2.35, 13.26], [1.49, 2.35, 13.23], [8.59, 4.88, 13.7], [2.97, 4.85, 13.67], [5.79, 4.98, 13.68], [10.11, 0.11, 14.66], [1.38, 0.04, 14.64], [4.39, 0.14, 14.67], [7.22, 0.18, 14.72], [2.9, 2.52, 15.56], [8.65, 2.53, 15.62], [5.78, 2.54, 15.61], [-0.0, 2.47, 15.59], [10.14, 4.87, 16.24], [1.42, 4.86, 16.22], [4.33, 4.89, 16.29], [7.22, 4.9, 16.3], [-0.0, 0.11, 17.16], [5.78, 0.15, 17.2], [2.89, 0.12, 17.17], [8.68, 0.14, 17.24], [10.12, 2.48, 18.06], [1.44, 2.47, 18.03], [4.32, 2.48, 18.05], [7.22, 2.49, 18.07], [-0.0, 4.84, 18.78], [2.88, 4.84, 18.8], [8.68, 4.84, 18.8], [5.77, 4.86, 18.81], [7.23, 0.14, 19.7], [4.32, 0.14, 19.68], [1.44, 0.12, 19.68], [10.12, 0.12, 19.7], [-0.0, 2.47, 20.56], [5.78, 2.5, 20.57], [8.66, 2.48, 20.59], [2.89, 2.48, 20.58], [4.33, 4.87, 21.28], [7.23, 4.87, 21.28], [1.43, 4.85, 21.28], [10.13, 4.85, 21.29], [5.78, 0.14, 22.15], [2.9, 0.13, 22.2], [8.65, 0.13, 22.2], [0.0, 0.11, 22.22], [10.06, 2.39, 23.19], [1.49, 2.39, 23.18], [4.36, 2.42, 23.3], [7.2, 2.42, 23.3], [8.66, 11.64, 2.74], [2.9, 11.64, 2.74], [5.78, 11.64, 2.77], [0.0, 11.69, 2.78], [1.42, 9.29, 3.41], [10.14, 9.29, 3.4], [7.22, 9.27, 3.47], [4.34, 9.27, 3.47], [0.0, 14.05, 4.35], [5.78, 14.03, 4.35], [8.68, 14.04, 4.35], [2.88, 14.03, 4.35], [1.44, 11.69, 5.22], [10.12, 11.68, 5.2], [7.23, 11.68, 5.21], [4.33, 11.68, 5.22], [0.0, 9.32, 5.97], [8.68, 9.31, 5.97], [2.88, 9.32, 5.99], [5.78, 9.3, 5.99], [4.32, 14.02, 6.85], [7.23, 14.01, 6.84], [10.12, 14.03, 6.85], [1.44, 14.03, 6.87], [-0.0, 11.68, 7.75], [5.78, 11.65, 7.73], [2.89, 11.67, 7.76], [8.68, 11.65, 7.7], [7.24, 9.27, 8.46], [4.34, 9.28, 8.47], [10.13, 9.29, 8.47], [1.43, 9.31, 8.48], [5.78, 14.01, 9.31], [8.66, 13.98, 9.3], [2.9, 14.02, 9.38], [-0.01, 14.03, 9.41], [1.49, 11.75, 10.38], [10.08, 11.72, 10.32], [7.21, 11.67, 10.33], [4.36, 11.73, 10.48], [8.68, 9.32, 10.84], [2.89, 9.33, 10.85], [5.79, 9.3, 10.9], [0.0, 9.39, 10.96], [1.54, 14.08, 11.92], [4.31, 14.06, 11.92], [7.08, 13.9, 11.8], [10.14, 14.01, 11.79], [-0.02, 11.87, 12.93], [7.18, 9.56, 13.16], [4.4, 9.55, 13.16], [10.06, 9.46, 13.22], [1.5, 9.43, 13.22], [8.61, 12.04, 13.61], [2.94, 11.93, 13.68], [5.78, 12.05, 13.7], [10.17, 7.14, 14.64], [1.35, 7.12, 14.62], [4.37, 7.22, 14.67], [7.19, 7.24, 14.67], [2.9, 9.6, 15.56], [8.66, 9.62, 15.55], [5.78, 9.61, 15.59], [0.0, 9.55, 15.6], [10.13, 11.97, 16.2], [1.43, 11.94, 16.23], [4.34, 11.97, 16.28], [7.24, 11.99, 16.27], [-0.0, 7.2, 17.19], [5.78, 7.21, 17.16], [2.87, 7.2, 17.16], [8.67, 7.21, 17.17], [10.11, 9.55, 18.03], [1.45, 9.55, 18.04], [4.33, 9.56, 18.04], [7.22, 9.56, 18.04], [0.0, 11.92, 18.8], [2.88, 11.92, 18.8], [8.68, 11.91, 18.8], [5.78, 11.94, 18.81], [7.23, 7.22, 19.67], [4.32, 7.22, 19.67], [1.44, 7.2, 19.68], [10.12, 7.2, 19.68], [0.0, 9.55, 20.57], [5.78, 9.58, 20.56], [8.66, 9.56, 20.58], [2.9, 9.56, 20.58], [4.33, 11.95, 21.28], [7.23, 11.95, 21.28], [1.43, 11.92, 21.29], [10.13, 11.92, 21.29], [5.78, 7.22, 22.15], [2.9, 7.21, 22.19], [8.65, 7.21, 22.19], [0.0, 7.18, 22.22], [10.06, 9.46, 23.18], [1.5, 9.46, 23.19], [4.36, 9.5, 23.3], [7.2, 9.5, 23.3], [8.59, 0.59, 13.03]], "top_of_the_easiest_route_A": [[0.0, 2.24, 0.12], [4.39, 4.61, 0.35], [7.17, 4.61, 0.35], [1.48, 4.7, 0.42], [10.07, 4.7, 0.42], [2.96, 2.21, 0.86], [8.6, 2.21, 0.86], [5.78, 2.12, 0.87], [1.39, 7.02, 1.83], [10.17, 7.02, 1.83], [7.18, 6.94, 1.86], [4.37, 6.94, 1.86], [2.88, 4.8, 23.65], [8.68, 4.8, 23.65], [5.78, 4.84, 23.7], [0.0, 4.73, 23.75], [10.0, 0.05, 24.72], [7.21, 0.09, 24.72], [4.35, 0.09, 24.72], [1.56, 0.05, 24.72], [0.0, 9.32, 0.12], [4.39, 11.69, 0.35], [7.17, 11.69, 0.35], [1.48, 11.78, 0.42], [10.07, 11.78, 0.42], [2.96, 9.29, 0.86], [8.6, 9.29, 0.86], [5.78, 9.2, 0.87], [1.39, 14.1, 1.83], [10.17, 14.1, 1.83], [7.18, 14.02, 1.86], [4.37, 14.02, 1.86], [2.88, 11.88, 23.65], [8.68, 11.88, 23.65], [5.78, 11.91, 23.7], [0.0, 11.81, 23.75], [10.0, 7.13, 24.72], [7.21, 7.17, 24.72], [4.35, 7.17, 24.72], [1.56, 7.13, 24.72], [8.66, 4.55, 2.74], [2.9, 4.56, 2.75], [5.78, 4.55, 2.78], [0.0, 4.6, 2.79], [1.42, 2.2, 3.41], [10.13, 2.2, 3.42], [7.22, 2.18, 3.48], [4.34, 2.18, 3.47], [0.0, 6.95, 4.36], [5.77, 6.94, 4.36], [8.67, 6.94, 4.34], [2.88, 6.94, 4.36], [1.44, 4.6, 5.24], [10.11, 4.58, 5.2], [7.22, 4.58, 5.22], [4.32, 4.58, 5.24], [0.0, 2.22, 5.95], [8.68, 2.22, 5.99], [2.89, 2.22, 5.98], [5.78, 2.2, 6.0], [4.32, 6.91, 6.87], [7.22, 6.91, 6.85], [10.11, 6.91, 6.82], [1.44, 6.92, 6.9], [0.0, 4.56, 7.82], [5.77, 4.55, 7.75], [2.87, 4.56, 7.84], [8.66, 4.57, 7.75], [7.23, 2.18, 8.47], [4.33, 2.17, 8.46], [10.12, 2.21, 8.48], [1.44, 2.13, 8.41], [5.76, 6.91, 9.35], [8.64, 6.9, 9.36], [2.89, 6.94, 9.42], [0.0, 6.99, 9.42], [1.43, 4.73, 10.58], [10.05, 4.65, 10.38], [7.18, 4.64, 10.49], [4.32, 4.65, 10.58], [8.66, 2.27, 10.85], [2.86, 2.24, 10.81], [5.77, 2.22, 10.88], [0.0, 1.83, 10.75], [1.58, 7.1, 11.96], [4.36, 7.01, 11.93], [7.2, 6.99, 11.91], [9.96, 6.98, 11.9], [0.0, 5.12, 13.35], [7.15, 2.52, 13.15], [4.36, 2.52, 13.12], [10.06, 2.44, 13.22], [1.41, 2.47, 13.16], [8.6, 4.92, 13.68], [2.98, 4.94, 13.7], [5.78, 5.01, 13.67], [10.12, 0.18, 14.7], [1.38, 0.11, 14.62], [4.37, 0.19, 14.65], [7.17, 0.2, 14.69], [2.88, 2.57, 15.53], [8.65, 2.56, 15.56], [5.76, 2.58, 15.57], [0.0, 2.5, 15.63], [10.13, 4.91, 16.22], [1.42, 4.92, 16.23], [4.33, 4.93, 16.29], [7.22, 4.93, 16.28], [0.0, 0.14, 17.17], [5.77, 0.17, 17.16], [2.88, 0.17, 17.15], [8.66, 0.17, 17.19], [10.11, 2.51, 18.04], [1.44, 2.5, 18.04], [4.33, 2.51, 18.03], [7.22, 2.52, 18.04], [0.0, 4.87, 18.8], [2.88, 4.87, 18.8], [8.68, 4.87, 18.8], [5.78, 4.88, 18.81], [7.22, 0.16, 19.68], [4.32, 0.16, 19.67], [1.44, 0.15, 19.68], [10.12, 0.15, 19.69], [0.0, 2.49, 20.56], [5.77, 2.52, 20.56], [8.66, 2.5, 20.58], [2.89, 2.5, 20.58], [4.33, 4.88, 21.28], [7.23, 4.89, 21.28], [1.43, 4.86, 21.29], [10.13, 4.86, 21.28], [5.78, 0.15, 22.15], [2.9, 0.14, 22.2], [8.65, 0.14, 22.2], [0.0, 0.11, 22.22], [10.06, 2.39, 23.19], [1.49, 2.39, 23.19], [4.36, 2.42, 23.3], [7.2, 2.42, 23.3], [8.66, 11.63, 2.75], [2.9, 11.63, 2.74], [5.78, 11.63, 2.78], [0.0, 11.67, 2.77], [1.43, 9.28, 3.42], [10.14, 9.28, 3.41], [7.22, 9.26, 3.47], [4.34, 9.26, 3.47], [0.0, 14.03, 4.33], [5.79, 14.01, 4.36], [8.68, 14.02, 4.37], [2.89, 14.01, 4.34], [1.46, 11.65, 5.2], [10.12, 11.67, 5.24], [7.24, 11.66, 5.24], [4.34, 11.66, 5.23], [0.0, 9.29, 5.98], [8.68, 9.3, 5.98], [2.89, 9.3, 5.99], [5.78, 9.28, 6.0], [4.34, 13.99, 6.85], [7.24, 13.99, 6.87], [10.12, 14.0, 6.9], [1.46, 13.99, 6.82], [0.0, 11.61, 7.69], [5.8, 11.63, 7.75], [2.9, 11.64, 7.75], [8.69, 11.64, 7.84], [7.23, 9.25, 8.46], [4.33, 9.26, 8.47], [10.12, 9.2, 8.4], [1.44, 9.29, 8.48], [5.8, 13.99, 9.35], [8.67, 14.02, 9.42], [2.92, 13.97, 9.36], [0.0, 13.88, 9.29], [1.52, 11.73, 10.38], [10.13, 11.81, 10.58], [7.24, 11.73, 10.58], [4.38, 11.72, 10.49], [8.71, 9.32, 10.81], [2.9, 9.35, 10.85], [5.8, 9.3, 10.88], [0.0, 9.42, 10.96], [1.6, 14.06, 11.9], [4.36, 14.07, 11.91], [7.21, 14.09, 11.93], [9.98, 14.18, 11.96], [0.0, 11.92, 12.94], [7.2, 9.6, 13.12], [4.41, 9.6, 13.15], [10.15, 9.54, 13.16], [1.5, 9.52, 13.22], [8.59, 12.02, 13.7], [2.96, 11.99, 13.68], [5.78, 12.09, 13.67], [10.18, 7.19, 14.62], [1.44, 7.25, 14.7], [4.39, 7.28, 14.69], [7.2, 7.27, 14.65], [2.91, 9.64, 15.56], [8.68, 9.65, 15.53], [5.8, 9.65, 15.57], [0.0, 9.62, 15.6], [10.14, 12.0, 16.23], [1.43, 11.99, 16.22], [4.34, 12.01, 16.28], [7.23, 12.01, 16.29], [0.0, 7.24, 17.18], [5.79, 7.25, 17.16], [2.9, 7.25, 17.2], [8.68, 7.25, 17.15], [10.12, 9.58, 18.04], [1.45, 9.59, 18.04], [4.34, 9.59, 18.04], [7.23, 9.59, 18.04], [0.0, 11.94, 18.79], [2.88, 11.95, 18.79], [8.68, 11.94, 18.8], [5.78, 11.96, 18.81], [7.24, 7.24, 19.67], [4.34, 7.24, 19.68], [1.44, 7.23, 19.69], [10.12, 7.23, 19.68], [0.0, 9.57, 20.57], [5.78, 9.59, 20.56], [8.67, 9.58, 20.58], [2.9, 9.58, 20.58], [4.33, 11.96, 21.28], [7.23, 11.96, 21.28], [1.43, 11.94, 21.28], [10.13, 11.94, 21.29], [5.78, 7.22, 22.15], [2.9, 7.22, 22.2], [8.66, 7.22, 22.19], [0.0, 7.2, 22.22], [10.06, 9.47, 23.19], [1.5, 9.47, 23.19], [4.36, 9.5, 23.3], [7.2, 9.5, 23.3], [-0.01, 3.53, 11.79]]}, "notes_on_the_results": {"doubts": ["For B as an interstitial, at the boundary: its route along [11-1] passes a form with an atom on another element's site, and such routes weren't sought systematically."]}, "run_times": ["search for forms and paths on the learned potential PET-MAD (241 atoms): 10,492 s on 16 vCPUs (AMD EPYC).", "r²SCAN relaxations of forms, paths and saddles in the DFT code, 24 runs (109 to 241 atoms): 108 to 1,360 s each on 8 vCPUs (AMD EPYC, Intel Xeon).", "search for forms and paths on the learned potential PET-MAD, 8 runs (109 to 241 atoms): 2 to 872 s each on 8 vCPUs (AMD EPYC, Intel Xeon).", "r²SCAN single point, with a search for lower electronic states, in the DFT code, 17 runs (241 atoms): 40 to 56 s each on one H100.", "PBEsol stresses of the perfect crystal, for its lattice, in the DFT code (4 atoms): 5 s on 16 vCPUs (AMD EPYC).", "PBEsol single point, with a search for lower electronic states, in the DFT code, 4 runs (241 atoms): 24 to 29 s each on one H100.", "RPBE stresses of the perfect crystal, for its lattice, in the DFT code (4 atoms): 5 s on 16 vCPUs (AMD EPYC).", "RPBE single point, with a search for lower electronic states, in the DFT code, 4 runs (241 atoms): 25 to 40 s each on one H100.", "r²SCAN single point, with a search for lower electronic states, in the DFT code (240 atoms): 1,239 s on 16 vCPUs (AMD EPYC).", "PBEsol single point, with a search for lower electronic states, in the DFT code (240 atoms): 476 s on 16 vCPUs (AMD EPYC).", "RPBE single point, with a search for lower electronic states, in the DFT code (240 atoms): 555 s on 16 vCPUs (AMD EPYC).", "r²SCAN single point, with a search for lower electronic states, in the DFT code, 4 runs (108 to 109 atoms): 149 to 314 s each on 8 vCPUs (AMD EPYC, AMD EPYC 9755).", "PBEsol single point, with a search for lower electronic states, in the DFT code, 3 runs (108 to 109 atoms): 80 to 89 s each on 8 vCPUs (AMD EPYC, AMD EPYC 9755).", "RPBE single point, with a search for lower electronic states, in the DFT code, 3 runs (108 to 109 atoms): 88 to 118 s each on 8 vCPUs (AMD EPYC, AMD EPYC 9755)."]}